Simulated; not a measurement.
{"property": "cleavage", "host": "PbSe", "host_structure": "rock-salt", "plane": "(1 1 0)", "series": ["The cleavage of rock-salt PbSe", "The cleavage of rock-salt crystals on (1 1 0)"], "definition": "The work of separation is the energy to part the crystal at a cut, per unit area, and so is the sum of the two new faces' energies. The rigid one moves the two sides apart with no atom relaxed, and the traction is its slope with the opening. The cut is the one with the lowest relaxed work that was found in the plane's own cell, and the lowest work also counts any wider cell that was searched. Griffith's toughness is the stress intensity at which a sharp mode-I crack on this plane releases the lowest work, by anisotropic elasticity in plane strain. It is given as a range over the directions of the crack's front. It leaves out lattice trapping and plastic flow, so a ductile metal's real toughness is far higher. The z axis is the plane's normal, so a slab's upper face is (1 1 0).", "method": "r²SCAN in VASP 6.6.1 (a patched build), on 16 atoms that are 17.5 Å thick, in a cell of 4.37 × 6.18 Å, with about 12.5 Å of vacuum once they're apart. The learned potential PET-MAD ranked 2 cuts of the plane's own cell, and searched the lowest for other forms, in 34 relaxations from shakes and bursts of heat. It searched 3 doubled cells and the 2×2 one likewise, for reconstructions and stepped cuts, in 4762 more. r²SCAN then relaxed the starts that are listed, and every value and structure here is DFT's. No atom was added or removed, and a reconstruction of a longer period would be missed. Proposed forms in which a layer peels off were left out, since in a metastable crystal they begin another phase. So were clean faces on which the search's heat or hard shakes had put an atom on another element's site, or sunk one metal below another, which takes diffusion. The slab's middle, with 4 of its atoms, was held as in the crystal. The rest was relaxed on 18 k-points, and the energy is on 48 k-points, with Gaussian smearing of 0.1 eV and, where its faces differ, a dipole correction. A relaxation had that only if the slab has a gap and its two vacuum levels differ by over 1 eV. The closed cell has the same points in the plane, and its cut was opened by lengthening its third vector, with fewer points along that as it opens. All values are from plane waves to 600 eV and the PAW datasets Pb_d_GW and Se_GW (but Pb_d in HSE06). Stresses were corrected for the basis's Pulay stress. Moments, parallel on each face, were tried on the atoms that lose bonds, in the rigid cut and in any low slab with a gap under 0.6 eV. A magnetic state is given if it's over 4 meV lower, so where moments are just setting in, a traction can be too high by a few per cent of the peak. PBEsol and r²SCAN+rVV10 repeated the key energies, and the traction at r²SCAN's peak, as single points on its structures, strained to their own lattices, but for r²SCAN+rVV10, which is on r²SCAN's. HSE06 repeated the relaxed work on the unstrained structures and 8 k-points, with r²SCAN's change to the finer mesh added. The other functionals had the starting moments of r²SCAN's magnetic states, and tried no others. Bader's charges are from critic2. Neighbours are listed out to 3.77 Å, or to 1.22 times the nearest one's distance if that is more, and gaps are those on the k-mesh. There is no spin–orbit coupling, zero-point motion or temperature.", "known_errors": "On the cases calculated so far, the main method missed its check against published measurements, most of them taken from abstracts or at second hand: Griffith's toughness was off by 31% (0.18 MPa√m) at the median of 37 measured planes of brittle crystals, and too low in 25, and the order was right in 92% of the pairs whose measurements differ by over 30%. The plane of lowest toughness was one that is seen to cleave most readily in 36 of 47 crystals. In a sample of planes, a finer k-mesh or a thicker slab moved the work by under 1%, but by 3% where a face reconstructs deeply. Single points in a second code, our DFT code, on the same structures gave most works within 2%, and all within about 4%. With dispersion a slab still attracts its images: twice the vacuum raised such functionals' works by up to 0.013 J/m², which is 3% of a layered crystal's. A harder search of the wider cells was then added wherever a wider form competes, except in metallic elements, but such a plane may have a still lower one. The traction is that of the cut of the lowest rigid work, and on the learned potential another cut's peak is over 10% lower in 4% of planes.", "rigid_work_of_separation_J_per_m2": {"r2SCAN": 1.131, "PBEsol": 1.143, "r2SCAN+rVV10": 1.406}, "relaxed_work_of_separation_J_per_m2": {"r2SCAN": 0.755, "PBEsol": 0.882, "r2SCAN+rVV10": 1.036, "HSE06": 0.65}, "relaxed_work_of_separation_in_a_wider_cell_J_per_m2": {"r2SCAN": 0.645, "PBEsol": 0.729, "r2SCAN+rVV10": 0.948, "HSE06": 0.519}, "agreement_on_the_lowest_work": "The methods span 0.429 J/m², or 60% of their mean size.", "peak_traction_GPa": {"r2SCAN": 6.67, "PBEsol": 7.23, "r2SCAN+rVV10": 7.46}, "agreement_on_the_traction": "The methods span 0.79 GPa, or 11% of their mean size.", "opening_at_the_peak_r2SCAN_ang": 0.65, "Griffith_toughness_r2SCAN_MPa_sqrt_m": [0.213, 0.235], "stiffness_along_the_normal_r2SCAN_GPa": 89, "cut": {"bonds_broken_in_the_cell": "4 Pb–Se of 3.09 Å", "outermost_atoms": "1 Pb + 1 Se on both faces", "gap_between_its_atomic_planes_ang": 2.18, "bonds_broken_per_nm2": 14.8, "rigid_work_per_broken_bond_r2SCAN_eV": 0.48}, "perfect_crystal_r2SCAN": {"space_group": "Fm-3m (225)", "conventional_cell_to_which_the_indices_refer": {"a_ang": 6.179}, "gap_eV": 0.67, "atoms": [{"element": "Pb", "neighbours_ang": "6 Se at 3.090", "bader_charge_e": 0.95}, {"element": "Se", "neighbours_ang": "6 Pb at 3.090", "bader_charge_e": -0.95}]}, "rigid_opening_r2SCAN": {"columns": ["opening_ang", "energy_J_per_m2", "traction_GPa", "gap_eV"], "rows": ["0 | 0.0 | 0.01 | 0.67", "0.15 | 0.026 | 3.22 | 0.66", "0.3 | 0.09 | 5.21 | 0.65", "0.45 | 0.177 | 6.26 | 0.64", "0.6 | 0.275 | 6.65 | 0.63", "0.65 | 0.308 | 6.67 | 0.63", "0.8 | 0.407 | 6.49 | 0.63", "1.05 | 0.561 | 5.72 | 0.63", "1.4 | 0.738 | 4.34 | 0.64", "1.9 | 0.909 | 2.62 | 0.68", "2.6 | 1.035 | 1.18 | 0.73", "3.6 | 1.103 | 0.34 | 0.78", "apart | 1.131 | – | 0.79"]}, "starts_on_the_coarser_mesh_r2SCAN": [{"start": "the rigid cut", "work_J_per_m2": 0.78}, {"start": "the potential's lowest", "work_J_per_m2": 0.75, "ended": "as the one given"}, {"start": "a shake of the best", "work_J_per_m2": 0.75}, {"start": "the potential's lowest", "cells": 2, "cut": "another, which is stepped", "work_J_per_m2": 0.65, "ended": "as the one given"}, {"start": "the potential's lowest", "cells": 2, "cut": "another, which is stepped", "work_J_per_m2": 0.74}, {"start": "a shake of the best", "cells": 2, "cut": "another, which is stepped", "work_J_per_m2": 0.65}], "relaxed_slab_r2SCAN": {"slab_gap_eV": 0.89, "ionisation_energy_of_the_highest_filled_level_which_may_be_a_surface_state_eV": 4.69, "outermost_atoms_of_either_face": [{"element": "Se", "depth_ang": 0.0, "moved_outwards_ang": -0.1, "moved_sideways_ang": 0.0, "neighbours_ang": "1 Pb at 2.819, 2 Pb at 2.912, 1 Pb at 3.361", "bader_charge_e": -0.9}, {"element": "Pb", "depth_ang": 0.04, "moved_outwards_ang": -0.14, "moved_sideways_ang": 0.27, "neighbours_ang": "1 Se at 2.819, 2 Se at 2.900, 1 Se at 3.361", "bader_charge_e": 0.88}, {"element": "Pb", "depth_ang": 1.92, "moved_outwards_ang": 0.16, "moved_sideways_ang": 0.09, "neighbours_ang": "2 Se at 2.912, 1 Se at 3.058, 1 Se at 3.121, 2 Se at 3.307", "bader_charge_e": 0.93}, {"element": "Se", "depth_ang": 1.94, "moved_outwards_ang": 0.14, "moved_sideways_ang": 0.06, "neighbours_ang": "2 Pb at 2.900, 1 Pb at 3.058, 1 Pb at 3.121, 2 Pb at 3.300", "bader_charge_e": -0.91}], "structure": {"cell_ang": [[4.369, 0.0, 0.0], [0.0, 6.179, 0.0], [0.0, 0.0, 27.8]], "atoms_ang": ["Pb 2.185 3.358 6.395", "Se -2.185 -6.182 6.354", "Pb 4.369 6.273 8.277", "Se 0.000 -3.027 8.292", "Pb 6.554 9.370 10.764", "Se 2.185 -0.035 10.756", "Pb 8.739 12.359 12.804", "Se 4.369 3.090 12.804", "Pb 10.923 15.448 14.989", "Se 6.554 6.180 14.989", "Pb 13.108 18.437 17.029", "Se 8.739 9.305 17.037", "Pb 15.292 21.534 19.516", "Se 10.923 12.297 19.501", "Pb 17.477 24.450 21.398", "Se 13.108 15.452 21.439"]}}, "slab_in_the_wider_cell_r2SCAN": {"cell": "6.18 × 8.74 Å", "sort": "a stepped cut, which shares the atoms otherwise between the sides", "slab_gap_eV": 0.97, "ionisation_energy_of_the_highest_filled_level_which_may_be_a_surface_state_eV": 4.69, "outermost_atoms_of_either_face": [{"element": "Se", "depth_ang": 0.0, "neighbours_ang": "2 Pb at 2.862, 1 Pb at 3.076, 1 Pb at 3.108", "bader_charge_e": -0.92}, {"element": "Pb", "depth_ang": 0.13, "neighbours_ang": "2 Se at 2.841, 1 Se at 3.076, 1 Se at 3.108", "bader_charge_e": 0.9}, {"element": "Pb", "depth_ang": 2.0, "neighbours_ang": "1 Se at 2.862, 1 Se at 2.929, 2 Se at 3.090, 1 Se at 3.298", "bader_charge_e": 0.92}, {"element": "Se", "depth_ang": 2.02, "neighbours_ang": "1 Pb at 2.841, 1 Pb at 2.998, 2 Pb at 3.090, 1 Pb at 3.195", "bader_charge_e": -0.92}], "structure": {"cell_ang": [[0.0, 6.179, 0.0], [-8.739, 0.0, 0.0], [0.0, 0.0, 30.0]], "atoms_ang": ["Pb 2.185 -3.078 6.518", "Se 0.069 -3.088 8.413", "Pb 8.878 -6.179 8.392", "Se 2.185 -0.004 6.390", "Pb 4.230 -6.179 8.392", "Se 2.185 -6.179 10.490", "Pb 10.923 -9.269 10.536", "Se 4.301 -3.088 8.413", "Pb 6.554 -9.262 10.679", "Se 4.369 -9.269 12.804", "Pb 13.108 -12.358 12.804", "Se 6.554 -6.184 10.732", "Pb 8.739 -12.358 12.804", "Se 6.554 -12.358 14.989", "Pb 15.293 -15.448 14.989", "Se 8.739 -9.269 12.804", "Pb 10.923 -15.448 14.989", "Se 8.739 -15.448 17.173", "Pb 17.477 -18.538 17.173", "Se 10.923 -12.358 14.989", "Pb 13.108 -18.538 17.173", "Se 10.923 -18.533 19.245", "Pb 19.662 -21.634 19.298", "Se 13.108 -15.448 17.173", "Pb 15.293 -21.627 19.441", "Se 13.176 -21.629 21.564", "Pb 21.986 -24.717 21.585", "Se 15.293 -18.538 19.488", "Pb 17.338 -24.717 21.585", "Se 15.293 -24.713 23.587", "Pb 24.031 -27.818 23.459", "Se 17.409 -21.629 21.564"]}}, "run_times": ["r²SCAN relaxation of the crystal, in VASP (2 atoms): 227 s on 16 vCPUs (AMD EPYC).", "a search of cuts and their faces on the learned potential PET-MAD (16 atoms): 78 s on 16 vCPUs (AMD EPYC).", "r²SCAN relaxation of a slab, in VASP, 6 runs (16 to 32 atoms): 379 to 3,349 s each on 16 vCPUs (AMD EPYC, Intel Xeon).", "r²SCAN relaxation of a slab, from a shake, in VASP, 2 runs (16 to 32 atoms): 684 to 6,223 s each on 16 vCPUs (AMD EPYC).", "r²SCAN single point of the closed cell, in VASP, 2 runs (16 atoms): 96 to 451 s each on 16 vCPUs (AMD EPYC).", "r²SCAN single point of a slab, in VASP, 7 runs (16 to 32 atoms): 171 to 3,457 s each on 16 vCPUs (AMD EPYC, Intel Xeon).", "r²SCAN single point of a partly opened cut, in VASP, 11 runs (16 atoms): 356 to 790 s each on 16 vCPUs (AMD EPYC, Intel Xeon).", "PBEsol relaxation of the crystal, in VASP (2 atoms): 53 s on 16 vCPUs (Intel Xeon).", "PBEsol single point of the closed cell, in VASP (16 atoms): 172 s on 16 vCPUs (AMD EPYC).", "PBEsol single point of a slab, in VASP, 4 runs (16 to 32 atoms): 344 to 2,043 s each on 16 vCPUs (AMD EPYC, Intel Xeon).", "PBEsol single point of a partly opened cut, in VASP (16 atoms): 259 s on 16 vCPUs (AMD EPYC).", "r²SCAN+rVV10 single point of the closed cell, in VASP (16 atoms): 533 s on 16 vCPUs (AMD EPYC).", "r²SCAN+rVV10 single point of a slab, in VASP, 4 runs (16 to 32 atoms): 591 to 3,598 s each on 16 vCPUs (AMD EPYC, Intel Xeon).", "r²SCAN+rVV10 single point of a partly opened cut, in VASP (16 atoms): 485 s on 16 vCPUs (AMD EPYC).", "HSE06 single point of the closed cell, in VASP (16 atoms): 498 s on 32 vCPUs (AMD EPYC).", "HSE06 single point of a slab, in VASP, 3 runs (16 to 32 atoms): 1,056 to 1,795 s each on 32 vCPUs (AMD EPYC, Intel Xeon).", "a search of faces in a wider cell on the learned potential PET-MAD, 8 runs (32 to 64 atoms): 625 to 5,802 s each on 16 vCPUs (AMD EPYC, Intel Xeon).", "r²SCAN phonons and stiffness of the unstrained crystal, in VASP (32 atoms): 5,444 s on 32 vCPUs (AMD EPYC)."]}